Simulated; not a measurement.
{"property": "how strain changes a point defect's energies", "host": "monoclinic ZrO2", "formula": "ZrO2", "defect": "La on a site of Zr paired with Ti on a site of Zr", "symbol": "La_Zr–Ti_Zr", "method": "Plane-wave PAW DFT, in a supercell of 144 sites with one k-point away from Γ, Gaussian smearing of 0.01 eV and no symmetry, at 0 K and without vibrations, dispersion or spin–orbit coupling. Each charge starts from its own lowest site, structure and spin, which a search of many sites, rebonded shapes and random moves had found in r²SCAN and HSE06, without strain and with an older build. HSE06 relaxed the atoms to 0.005 eV/Å without strain, and to 0.01 at each strain of the series. DD-r²SCAN and r²SCAN each moved the atoms again, without strain. Each method has its own lattice and elastic constants, and its cutoff's middle is 510 eV in HSE06, 570 eV in DD-r²SCAN and 570 eV in r²SCAN. DD-r²SCAN is a dielectric-dependent global hybrid on r²SCAN, whose 20.6% of exact exchange is the inverse of r²SCAN's optical permittivity. Each relaxed cell was searched for lower electronic states, with an open shell's net spin held. A strained one starts from the unstrained structure and magnetic order, so another form may come lower under strain. Dipoles come from the stress less the perfect supercell's, averaged over the defect's own symmetry. Charged formation energies have Kumagai and Oba's correction, with r²SCAN's static permittivity and its slope in the strain. Their dipoles take the band edge's own slope, in place of the program's estimated offset.", "known_error": "Against measurements, and as a share of their mean size, HSE06 missed the volumes of 12 dopants in Si, Ge, GaAs and diamond by 20% on average, the pressure shifts of 16 levels in Si, Ge, GaAs and InP by 19%, and the traceless dipoles of 6 defects in Si and diamond by 26%, with every clear sign right. Most of those levels' shifts are largely the band's own. No other host was checked, and so no oxide or nitride.", "definitions": "Strain and stress are positive in tension. The conventional cell's a lies along x and its b in the plane of x and y, and tensors are listed as xx, yy, zz, yz, xz and xy. The elastic dipole is minus the formation energy's slope in the strain, with the atoms' chemical potentials fixed. The relaxation volume is that energy's slope in the pressure, where 1 Å³ is 6.24 meV/GPa. It's the crystal's change of volume at a fixed number of sites. An atom's listed neighbours are only its nearest, and may leave out bonds that are over about a tenth longer. A charged defect's values depend on where its electrons go, and have the Fermi level tied to the valence band's top unless they name the conduction band. Where a strain splits either edge, dipoles and slopes take its mean, while the series takes the highest valence state and the lowest conduction one. Under biaxial strain the crystal is a film on the named plane with a free face, and under uniaxial stress a bar along the named direction with free sides, both by linear elasticity. The values hold only for the printed form and its copies under the host's symmetry. Any form on an unlike site or along an unlike bond wasn't strained, though it can lie close in energy and have slopes of the other sign.", "notes": ["By the search it can also take the charge 0, +1 and +2, at which it wasn't strained.", "All the methods share a supercell and k-point that needn't have the host's symmetry. Where an unpaired electron has nearly equal orbitals to choose from, that can pick one or turn the dipole."], "host_crystal": {"space_group": "P2_1/c", "a_b_c_Å": {"HSE06": [5.15, 5.197, 5.323], "DD-r²SCAN": [5.135, 5.199, 5.305], "r²SCAN": [5.153, 5.225, 5.33]}, "β_in_HSE06_degrees": 99.6, "volume_per_atom_Å3": {"HSE06": 11.71, "DD-r²SCAN": 11.65, "r²SCAN": 11.8}, "bulk_modulus_GPa": {"HSE06": 203, "DD-r²SCAN": 185, "r²SCAN": 176}, "elastic_constants_in_HSE06_GPa": {"C11": 344, "C12": 177, "C13": 107, "C15": 45, "C22": 393, "C23": 170, "C25": -6, "C33": 293, "C35": 1, "C44": 87, "C46": -10, "C55": 92, "C66": 130}, "band_gap_eV": {"HSE06": 5.3, "DD-r²SCAN": 6.02, "r²SCAN": 4.15}, "gap_under_pressure_meV_per_GPa": {"HSE06": -3.6, "DD-r²SCAN": 1.9, "r²SCAN": 0.8}, "dipole_to_add_per_unit_charge_for_the_conduction_band_in_HSE06_eV": [0.1, 3.7, -3.5, 0.0, -2.1, 0.0]}, "states": [{"charge": -1, "net_spin_μB": 0, "structure_in_HSE06": {"point_group_within_0.1_Å": "1", "in_words": "One La has 7 O at 2.25 to 2.47 Å, and lies 0.21 Å from a site of Zr, which in the perfect crystal has 7 neighbours at a mean 2.15 Å. One Ti has 6 O at 1.79 to 2.17 Å, and lies 0.21 Å from a site of Zr, which in the perfect crystal has 7 neighbours at a mean 2.15 Å. The host's other largest moves are O by 0.47 Å and O by 0.41 Å.", "nearest_atoms_Å": ["La 1.34 -1.29 -0.25", "Ti -1.33 1.29 0.25", "O -0.60 -0.04 -0.70", "O 0.23 2.31 0.46", "O -0.62 0.50 1.95", "O -2.09 2.50 -1.20", "O -2.92 0.13 1.03", "O -2.52 2.73 1.36", "O 0.24 -3.11 0.48", "O 2.28 0.22 1.24", "O 0.60 -2.11 -2.33", "O 2.70 0.25 -1.57", "O 3.11 -2.58 -1.36", "O 2.65 -2.52 1.44", "O -2.83 -0.06 -1.78"]}, "Bader_charges_and_volumes_in_HSE06": "La +2.19 e and 16.6 Å³; Ti +2.42 e and 7.0 Å³; the perfect host's O -1.36 e and 12.7 Å³; the perfect host's Zr +2.73 e and 9.8 Å³", "elastic_dipole_eV": {"HSE06": [16.3, 9.3, 12.5, 1.2, 4.7, 7.2], "DD-r²SCAN": [16.9, 9.4, 13.4, 1.1, 4.9, 7.3], "r²SCAN": [16.1, 9.1, 12.6, 1.2, 4.7, 6.8]}, "relaxation_volume_Å3": {"HSE06": 10.0, "DD-r²SCAN": 11.7, "r²SCAN": 11.6}, "relaxation_volume_with_the_Fermi_level_at_the_conduction_band_Å3": {"HSE06": 10.6, "DD-r²SCAN": 11.4, "r²SCAN": 11.5}, "slopes_of_the_formation_energy": {"meV_per_%_of_biaxial_strain": {"(0 0 1)": {"HSE06": -118, "DD-r²SCAN": -111, "r²SCAN": -108}}, "meV_per_%_of_strain_under_uniaxial_stress": {"[1 0 0]": {"HSE06": -85, "DD-r²SCAN": -97, "r²SCAN": -90}}}}, {"charge": -2, "net_spin_μB": 1, "structure_in_HSE06": {"point_group_within_0.04_Å": "1", "in_words": "One La has 7 O at 2.26 to 2.47 Å, and lies 0.19 Å from a site of Zr, which in the perfect crystal has 7 neighbours at a mean 2.15 Å. One Ti has 6 O at 1.92 to 2.21 Å, and lies on a site of Zr, which in the perfect crystal has 7 neighbours at a mean 2.15 Å. The host's other largest moves are O by 0.37 Å and O by 0.31 Å. The largest moments, in μB, are 0.86 on Ti.", "nearest_atoms_Å": ["La 1.39 -1.27 -0.23", "Ti -1.39 1.27 0.23", "O -0.55 -0.21 -0.67", "O 0.30 2.35 0.47", "O -0.58 0.49 2.00", "O -2.96 0.11 1.12", "O -2.06 2.66 -1.28", "O -2.51 2.78 1.38", "O 0.28 -3.10 0.49", "O 2.32 0.24 1.27", "O 0.66 -2.09 -2.33", "O 2.75 0.28 -1.55", "O 3.16 -2.56 -1.35", "O 2.69 -2.50 1.48", "O -2.78 0.07 -1.67"]}, "Bader_charges_and_volumes_in_HSE06": "La +2.17 e and 16.5 Å³; Ti +2.09 e and 8.3 Å³", "elastic_dipole_eV": {"HSE06": [22.2, 14.5, 11.2, -0.2, 3.9, 5.2], "DD-r²SCAN": [23.4, 14.7, 12.6, -0.4, 4.2, 5.1], "r²SCAN": [21.5, 13.2, 11.6, -0.3, 3.7, 5.0]}, "relaxation_volume_Å3": {"HSE06": 12.1, "DD-r²SCAN": 13.9, "r²SCAN": 13.5}, "relaxation_volume_with_the_Fermi_level_at_the_conduction_band_Å3": {"HSE06": 13.2, "DD-r²SCAN": 13.3, "r²SCAN": 13.3}, "slopes_of_the_formation_energy": {"meV_per_%_of_biaxial_strain": {"(0 0 1)": {"HSE06": -245, "DD-r²SCAN": -238, "r²SCAN": -216}}, "meV_per_%_of_strain_under_uniaxial_stress": {"[1 0 0]": {"HSE06": -130, "DD-r²SCAN": -142, "r²SCAN": -132}}}}], "levels": [{"transition": "(-1/-2)", "above_the_valence_band_eV": {"HSE06": 4.14, "DD-r²SCAN": 4.45, "r²SCAN": 3.67}, "growth_of_its_distance_from_the_valence_band_meV_per_GPa": {"HSE06": 13, "DD-r²SCAN": 14, "r²SCAN": 12}, "growth_of_its_distance_from_the_conduction_band_meV_per_GPa": {"HSE06": -16, "DD-r²SCAN": -12, "r²SCAN": -11}}], "agreement_of_the_methods": "Each of the defect's volumes and slopes has 3 methods. Of the 10 that aren't close to zero, they agree on every sign, and their range is a median 12% of the largest size. They agree on the order of the charges' volumes. With r²SCAN in a supercell of 288 sites with its own shape and k-point, the relaxation volume of the charge -1 is 11.6 Å³ against 11.6, which differs by 0% of the host's volume per atom. Its dipole's components change by up to 0.1 eV and its principal values by 0.2, of at most 22.5. With r²SCAN in a supercell of 288 sites with its own shape and k-point, the relaxation volume of the charge -2 is 13.4 Å³ against 13.5, which differs by 1% of the host's volume per atom. Its dipole's components change by up to 0.1 eV and its principal values by 0.1, of at most 24.6.", "series_in_HSE06": {"hydrostatic_pressure": {"volume_change_%": [-1.5, 0.0, 1.5], "pressure_GPa": [2.91, 0.0, -3.05], "band_gap_eV": [5.294, 5.296, 5.311], "charge_-1": {"change_in_formation_energy_meV": [195, 0, -187], "mean_distance_from_La_to_its_7_nearest_O_Å": [2.366, 2.377, 2.389], "mean_distance_from_Ti_to_its_3_nearest_O_Å": [1.887, 1.89, 1.895]}, "charge_-2": {"change_in_formation_energy_meV": [242, 0, -227], "mean_distance_from_La_to_its_7_nearest_O_Å": [2.361, 2.371, 2.383], "mean_distance_from_Ti_to_its_4_nearest_O_Å": [2.045, 2.046, 2.045]}, "(-1/-2)_above_the_valence_band_eV": [4.184, 4.137, 4.098]}, "biaxial_strain_on_(0 0 1)": {"strain_%": [-2.0, -1.0, 0.0, 1.0, 2.0], "stress_GPa": [-8.19, -4.09, 0.0, 3.97, 7.74], "volume_change_per_unit_strain": 1.05, "band_gap_eV": [5.553, 5.396, 5.296, 5.226, 5.17], "rise_of_the_valence_top_beyond_its_mean_slope_meV": [-42, -12, 0, -10, -36], "charge_-1": {"change_in_formation_energy_meV": [219, 118, 0, -118, -236], "mean_distance_from_La_to_its_7_nearest_O_Å": [2.366, 2.371, 2.377, 2.385, 2.393], "mean_distance_from_Ti_to_its_3_nearest_O_Å": [1.895, 1.891, 1.89, 1.89, 1.889]}, "charge_-2": {"change_in_formation_energy_meV": [489, 253, 0, -235, -451], "mean_distance_from_La_to_its_7_nearest_O_Å": [2.363, 2.365, 2.371, 2.378, 2.386], "mean_distance_from_Ti_to_its_4_nearest_O_Å": [2.028, 2.034, 2.046, 2.056, 2.067]}, "(-1/-2)_above_the_valence_band_eV": [4.407, 4.273, 4.137, 4.021, 3.922]}, "uniaxial_stress_along_[1 0 0]": {"strain_%": [-1.0, 0.0, 1.0], "stress_GPa": [-2.3, 0.0, 2.43], "volume_change_per_unit_strain": 0.47, "band_gap_eV": [5.296, 5.296, 5.285], "charge_-1": {"change_in_formation_energy_meV": [83, 0, -88], "mean_distance_from_La_to_its_7_nearest_O_Å": [2.375, 2.377, 2.38], "mean_distance_from_Ti_to_its_3_nearest_O_Å": [1.891, 1.89, 1.889]}, "charge_-2": {"change_in_formation_energy_meV": [130, 0, -135], "mean_distance_from_La_to_its_7_nearest_O_Å": [2.369, 2.371, 2.374], "mean_distance_from_Ti_to_its_4_nearest_O_Å": [2.044, 2.046, 2.046]}, "(-1/-2)_above_the_valence_band_eV": [4.184, 4.137, 4.09]}}, "run_times": ["HSE06 relaxation and search for lower states of the perfect supercell, in the DFT code (144 atoms): 37 s on one H200.", "HSE06 relaxation and search for lower states, in the DFT code, 2 runs (144 atoms): 35 to 63 s each on one H100.", "HSE06 relaxations and searches for lower states under strain of the perfect supercell, in the DFT code, 2 runs (144 atoms): 54 to 107 s each on one H100.", "HSE06 relaxations and searches for lower states under strain of the perfect supercell, in the DFT code (144 atoms): 51 s on one H200.", "HSE06 relaxations and searches for lower states under strain, in the DFT code, 2 runs (144 atoms): 278 to 362 s each on one H100.", "DD-r²SCAN relaxation and search for lower states of the perfect supercell, in the DFT code (144 atoms): 49 s on one H200.", "DD-r²SCAN relaxation and search for lower states, in the DFT code, 2 runs (144 atoms): 45 to 87 s each on one H100.", "r²SCAN relaxation and search for lower states of the perfect supercell, in the DFT code (144 atoms): 147 s on 8 vCPUs (AMD EPYC).", "r²SCAN relaxation and search for lower states, in the DFT code, 2 runs (144 atoms): 264 to 711 s each on 8 vCPUs (AMD EPYC 9755).", "r²SCAN relaxation and search for lower states of the perfect supercell, in the DFT code (288 atoms): 646 s on 32 vCPUs (Intel Xeon).", "r²SCAN relaxation and search for lower states, in the DFT code, 2 runs (288 atoms): 439 to 874 s each on 32 vCPUs (AMD EPYC 9755, Intel Xeon 6975P-C)."]}